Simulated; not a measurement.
{"property": "segregation of a dopant, solute or vacancy to a planar fault", "host": "GaSb", "host_structure": "zinc-blende", "fault": "coherent twin boundary on (1 1 1)", "guest": "S on a site of Sb, at a charge of +1", "series": ["Guests on sites of Sb at the coherent twin boundary on (1 1 1) in zinc-blende GaSb"], "definition": "A segregation energy is that of the cell with the guest at a site, less that with it at the reference, 8.4 Å from the fault's middle. A negative one means that the fault binds the guest. The twin is a rotated one, which keeps the crystal's polarity. The cell has a uniform background of opposite charge, and no free carriers. The record is for this charge alone, which needn't be the stable one. The fault is polar: in r²SCAN an electron's potential energy steps by −0.009 eV across it, as the height rises towards the cation face. So a positive guest lies 0.009 eV higher anywhere above the fault, until free carriers screen the step. Its energies are shifted to count from the crystal on the other side, with the repeated cell's own field taken out. Every method takes r²SCAN's step, so they agree more than they otherwise would.", "method": "r²SCAN, with plane waves and PAW, in a fixed periodic cell of 240 sites, in which the faults lie 18 Å apart and the guest 15.0 Å from its images. The learned potential PET-MAD, which knows no charge, relaxed 20 starts, with the guest or its neighbours pushed off each site. r²SCAN relaxed every atom, from each ideal site, shaken and without symmetry. The plane waves faded out smoothly about a cutoff of 360 eV, with Gaussian smearing of 0.01 eV, and energies are taken to zero width. The k-mesh was 2×2×1, shifted off Γ. The DFT code's search for lower electronic states ran on each final structure, and included magnetic ones. HSE06 and PBEsol repeated the main sites as single points on r²SCAN's structures, at 300 and 300 eV. The structures were scaled by 0.997 for PBEsol, which brings the pure host to that functional's own volume. There is no spin–orbit coupling, and no vibration or temperature. Neighbours are listed out to 3.24 Å, or to 1.22 times the nearest one's distance if that is more.", "known_errors": "No segregation energy has been checked against a measurement. Wider or longer cells moved ten guests' energies by 0.003 eV (3%) on average, and at most by 0.019. A search with about three times the starts, and harder shakes, changed one of 32 cases drawn at random by over 0.01 eV: an interstitial H, by 0.08. None of those guests had a lone pair.", "segregation_energy_on_the_site_nearest_the_fault's_middle_eV": {"r2SCAN": -0.01, "HSE06": -0.01, "PBEsol": -0.016}, "agreement": "A method is within 0.01 of zero, so the sign is unsure. They span 0.006, or 50% of their mean size.", "sites": [{"height_ang": 1.34, "segregation_energy_eV": {"r2SCAN": -0.01, "HSE06": -0.01, "PBEsol": -0.016}, "r2SCAN": {"without_the_guest": {"stacking": "hexagonal", "neighbours_ang": "3 Ga at 2.656, 1 Ga at 2.672", "bader_charge_e": -0.38}, "neighbours_ang": "3 Ga at 2.546, 1 Ga at 2.574", "move_off_the_site_ang": 0.01, "bader_charge_e": -0.94, "gap_on_a_mesh_that_misses_the_band_edges_eV": 0.79}}, {"height_ang": -2.22, "segregation_energy_eV": {"r2SCAN": -0.008, "HSE06": -0.005, "PBEsol": -0.01}, "r2SCAN": {"without_the_guest": {"stacking": "cubic", "neighbours_ang": "4 Ga at 2.656", "bader_charge_e": -0.38}, "neighbours_ang": "3 Ga at 2.546, 1 Ga at 2.551", "move_off_the_site_ang": 0.01, "bader_charge_e": -0.94, "gap_on_a_mesh_that_misses_the_band_edges_eV": 0.77}}, {"height_ang": 4.88, "segregation_energy_eV": {"r2SCAN": 0.014}, "r2SCAN": {"without_the_guest": {"stacking": "cubic", "neighbours_ang": "4 Ga at 2.654", "bader_charge_e": -0.38}, "neighbours_ang": "1 Ga at 2.535, 3 Ga at 2.552", "move_off_the_site_ang": 0.0, "bader_charge_e": -0.94, "gap_on_a_mesh_that_misses_the_band_edges_eV": 0.8}}, {"height_ang": -5.76, "segregation_energy_eV": {"r2SCAN": -0.002}, "r2SCAN": {"without_the_guest": {"stacking": "cubic", "neighbours_ang": "4 Ga at 2.655", "bader_charge_e": -0.38}, "neighbours_ang": "2 Ga at 2.546, 2 Ga at 2.550", "move_off_the_site_ang": 0.01, "bader_charge_e": -0.94, "gap_on_a_mesh_that_misses_the_band_edges_eV": 0.81}}, {"height_ang": 8.42, "role": "the reference", "stands_at_eV": 0.008, "r2SCAN": {"without_the_guest": {"stacking": "cubic", "neighbours_ang": "4 Ga at 2.655", "bader_charge_e": -0.38}, "neighbours_ang": "2 Ga at 2.546, 2 Ga at 2.550", "move_off_the_site_ang": 0.0, "bader_charge_e": -0.94, "gap_on_a_mesh_that_misses_the_band_edges_eV": 0.81}}], "clean_fault_r2SCAN": {"energy_mJ_per_m2": 21.5, "expansion_along_the_normal_ang": 0.014, "volume_for_each_site_ang3": 28.85}, "perfect_crystal_r2SCAN": {"space_group": "F-43m (216)", "unstrained_cell_to_which_the_indices_refer": {"a_ang": 6.132, "b_ang": 6.132, "c_ang": 6.132, "alpha": 90.0, "beta": 90.0, "gamma": 90.0}, "bulk_modulus_at_fixed_shape_and_sites_GPa": 54, "unstrained_gap_eV": 0.42}, "structures_r2SCAN": {"about": "The atoms are those nearest the guest, in Å from it, with z along the fault's normal.", "cell_ang": [[13.009, -7.511, 0.0], [0.0, 15.021, 0.0], [0.0, 0.0, 35.433]], "at_a_height_of_1.34_ang": ["S 0.000 0.000 0.000", "Ga 2.080 1.201 0.842", "Ga 0.000 -2.403 0.843", "Ga -2.080 1.201 0.843", "Ga 0.001 0.001 -2.574", "Sb 0.001 -2.457 3.504", "Sb -2.127 1.229 3.503", "Sb 2.130 1.229 3.503", "Sb -2.167 -3.704 -0.025", "Sb -4.291 -0.024 -0.024", "Sb 2.125 3.729 -0.024", "Sb 4.292 -0.024 -0.024", "Sb 2.168 -3.705 -0.025", "Sb -2.124 3.729 -0.024", "Sb 0.001 -2.497 -3.514", "Sb -2.162 1.249 -3.514", "Sb 2.164 1.249 -3.514"], "at_the_reference": ["S 0.000 0.000 0.000", "Ga -0.001 0.000 -2.544", "Ga -2.080 1.201 0.850", "Ga 2.081 1.202 0.851", "Ga 0.000 -2.406 0.851", "Sb -2.127 1.228 3.513", "Sb 2.129 1.228 3.514", "Sb -2.159 -1.247 -3.488", "Sb 2.160 -1.247 -3.488", "Sb 0.001 -2.457 3.514", "Sb 0.001 2.494 -3.488", "Sb -4.292 -0.020 -0.014", "Sb 2.130 3.728 -0.015", "Sb 4.294 -0.020 -0.014", "Sb -2.164 -3.709 -0.015", "Sb -2.130 3.728 -0.015", "Sb 2.165 -3.709 -0.015"]}, "run_times": ["r²SCAN relaxation of the perfect crystal, in the DFT code (2 atoms): 9 s on 8 vCPUs (AMD EPYC).", "r²SCAN relaxation of a fault, with single points of it and of the perfect crystal, in the DFT code, 2 runs (20 to 40 atoms): 244 to 371 s each on 16 vCPUs (AMD EPYC, Intel Xeon).", "a search of a guest's sites and forms on the learned potential PET-MAD (240 atoms): 63 s on 16 vCPUs (Intel Xeon).", "r²SCAN runs of the wide cell without a guest, in the DFT code, 2 runs (240 atoms): 89 to 748 s each on 16 vCPUs (AMD EPYC 9755, Intel Xeon).", "r²SCAN relaxation and single point of a guest at one site, in the DFT code, 5 runs (240 atoms): 854 to 3,158 s each on 16 vCPUs (AMD EPYC, Intel Xeon).", "HSE06 single points on r²SCAN's structures, in the DFT code (240 atoms): 110 s on one H100.", "PBEsol search for the perfect crystal's volume, in the DFT code (2 atoms): 5 s on 8 vCPUs (AMD EPYC).", "PBEsol single points on r²SCAN's structures, in the DFT code, 3 runs (240 atoms): 346 to 694 s each on 16 vCPUs (AMD EPYC, AMD EPYC 9755)."]}